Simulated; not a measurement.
{"property": "nucleation of a metal on a surface: a small cluster, flat against heaped", "metal": "Ru", "atoms": 6, "substrate": "Pt(111)", "series": ["Ru clusters on Pt(111), by the number of atoms", "Clusters of 6 atoms on Pt(111), by the metal", "Clusters of 6 Ru atoms, by the substrate"], "slab": "The slab was cut from the bulk crystal, and its lowest 32 atoms are held. Its cell has 64 atoms.", "method": "Plane-wave PAW DFT, with a dipole correction, a 3×3 k-mesh and 0.15 eV of Gaussian smearing, from which the energies are extrapolated to none. r²SCAN+rVV10 (cutoff 570 eV) chose the structures. RPBE (420 eV) and PBEsol (420 eV) relaxed those again wherever they give a value, with no wider search. Each of these has its own lattice constant. In the DFT code each final energy had a search for lower electronic states with collinear spins, which doesn't try every magnetic order. There is no spin–orbit, zero-point or thermal term, and no vibrations were calculated. The free atom is in each method's lowest state, which needn't be the real atom's.", "search": "The learned potentials PET-MAD-S v1.6.0 and PET-OMat-S v1.0.0 (with D3) relaxed 220 random, grown and altered starts, and any that split or came within 4.3 Å of its periodic image was dropped. r²SCAN+rVV10 at 450 eV on a 2×2 k-mesh shifted off Γ began to relax 22 of their low structures, and went on with 6, of which 3 had the full settings. A potential also chose some of the relaxations' steps, but every structure here ends on DFT's own forces (at most 0.06 eV/Å, or 0.08 in the other relaxed methods).", "definitions": "A cluster is heaped if an atom sits on top of others, or stands over 1.2 Å above one and clearly further from the slab, so an upright one counts. Any other is called flat, and can be tilted, puckered or even three-dimensional. Either may be a saddle. One under which a bond of the slab has parted counts apart, as reacted. Reactions, alloying and defects weren't searched for. But for their difference, the energies are of the lower of flat and heaped, and a positive binding is a gain.", "known_errors": "This method missed our own marks against measurements. In r²SCAN+rVV10, dimers' binding on metals had a median error of 47% (0.09 eV; always guessing the measured median gives 34%), too strong in 6 of 14, with the right sign in 10 of 11 changes over 0.1 eV. Lone atoms' binding, nearly all on metals, had a median error of 26% (0.53 eV; always guessing the measured median gives 15%), too strong in 21 of 26, with the right sign in 48 of 62 changes over 0.1 eV. Whether the flat cluster of six is the lower gave the observed wetting in 50 of 59 pairs, and wrongly said 'wets' in 9 and 'does not wet' in 0, while guessing that metals alone are wetted gets 50. No nitride, silica or passivated face was among these. A search of twice the effort from another seed, on 25 random pairs of this sort, ended over 0.1 eV lower for 8 of 129 structures and as much higher for 1 (by at most 1.2 eV, or 11% of that one's binding against free atoms). It found 6 forms that the first hadn't, and missed 3. With a denser mesh (and a metal one layer thicker) or a wider sheet, the binding per atom of 12 clusters of four against free atoms moved by at most 0.09 eV (2%). Heaped less flat moved by at most 0.11 eV (10% of its mean size), but for one case whose new search missed the lowest heap, by 2.0 eV.", "doubts": ["Some of these results are doubtful; see the notes after them."], "energies_eV": {"heaped less flat, for the whole cluster (positive if flat is lower)": {"r²SCAN+rVV10": 0.51, "RPBE": 0.48, "PBEsol": 0.66}, "binding per atom, against lone adatoms": {"r²SCAN+rVV10": 0.57, "RPBE": 0.69, "PBEsol": 1.05}, "binding of the last atom, against a lone adatom": {"r²SCAN+rVV10": 0.88, "RPBE": 1.01, "PBEsol": 1.49}, "energy per atom over the bulk metal": {"r²SCAN+rVV10": 1.28, "RPBE": 1.22, "PBEsol": 1.45}, "binding per atom, against free atoms": {"r²SCAN+rVV10": 5.39, "RPBE": 4.75, "PBEsol": 6.32}, "binding against two clusters, of 4 and 2 atoms": {"r²SCAN+rVV10": 1.57, "RPBE": 1.29, "PBEsol": 1.74}, "binding against two clusters, of 3 and 3 atoms": {"r²SCAN+rVV10": 1.38, "RPBE": 1.54, "PBEsol": 2.18}}, "agreement_on_the_sign": {"heaped less flat, for the whole cluster (positive if flat is lower)": "all 3 methods agree", "binding per atom, against lone adatoms": "all 3 methods agree"}, "changes_of_form": ["The methods' values for the heaped cluster are of unlike magnetic states, whose atoms' moments sum to 9.7 μB in r²SCAN+rVV10, 7.1 μB in RPBE and 0.0 μB in PBEsol."], "structures_in_r²SCAN+rVV10": {"surface_cell_ang": [[11.1, 0.0], [5.55, 9.62]], "flat": {"shape": "planar", "raised_atoms": 0, "distances_between_neighbours_ang": [2.48, 2.48, 2.51, 2.55, 2.55, 2.56, 2.56, 2.56, 2.56], "each_atom's_nearest_in_the_slab_ang": ["Pt 2.61, Pt 2.64, Pt 2.65", "Pt 2.61, Pt 2.64, Pt 2.65", "Pt 2.60, Pt 2.65, Pt 2.65", "Pt 2.56, Pt 2.56, Pt 2.67", "Pt 2.56, Pt 2.56, Pt 2.67", "Pt 2.56, Pt 2.56, Pt 2.68"], "heights_over_the_clean_slab's_highest_atom_but_H_ang": [2.01, 2.01, 2.0, 2.07, 2.07, 2.07], "largest_move_of_a_slab_atom_but_H_ang": 0.19, "bader_charge_e": 1.46, "atoms'_Hirshfeld_moments_muB": [-1.2, -1.2, -0.9, 2.0, 2.0, -2.1], "moment_of_the_cell_muB": 1.7, "work_function_eV": 4.49, "binding_within_the_cluster_lifted_off_and_frozen_eV": 15.39, "binding_of_that_frozen_cluster_to_the_slab_eV": 16.95, "distance_to_its_periodic_image_ang": 6.0, "atoms_from_its_middle_ang": ["Ru -1.26 0.72 -0.03", "Ru 1.26 0.72 -0.03", "Ru 0.00 -1.42 -0.04", "Ru -2.55 -1.48 0.03", "Ru 2.55 -1.48 0.03", "Ru 0.00 2.95 0.03"], "nearest_slab_atoms_ang": ["Pt 1.40 -2.52 -2.00", "Pt -1.40 -2.52 -2.00", "Pt 1.48 2.48 -2.00", "Pt -1.48 2.47 -2.00", "Pt 2.89 0.04 -1.99", "Pt -2.89 0.05 -1.99", "Pt 0.00 0.01 -2.21", "Pt 4.19 -2.42 -1.85", "Pt -4.19 -2.42 -1.85", "Pt 0.00 4.84 -1.86"]}, "heaped": {"shape": "three-dimensional", "raised_atoms": 1, "distances_between_neighbours_ang": [2.41, 2.41, 2.47, 2.49, 2.52, 2.52, 2.55, 2.55, 2.56, 2.56], "each_atom's_nearest_in_the_slab_ang": ["Pt 2.62, Pt 2.62, Pt 2.68", "Pt 2.53, Pt 2.69", "Pt 3.72", "Pt 2.53, Pt 2.69", "Pt 2.58, Pt 2.60, Pt 2.63", "Pt 2.58, Pt 2.60, Pt 2.63"], "heights_over_the_clean_slab's_highest_atom_but_H_ang": [2.02, 2.14, 3.47, 2.14, 2.02, 2.02], "largest_move_of_a_slab_atom_but_H_ang": 0.19, "bader_charge_e": 1.39, "atoms'_Hirshfeld_moments_muB": [1.9, 1.7, 1.9, 1.7, 1.3, 1.3], "moment_of_the_cell_muB": 4.3, "work_function_eV": 4.58, "binding_within_the_cluster_lifted_off_and_frozen_eV": 17.29, "binding_of_that_frozen_cluster_to_the_slab_eV": 14.54, "distance_to_its_periodic_image_ang": 6.9, "atoms_from_its_middle_ang": ["Ru 1.78 1.03 -0.28", "Ru -0.53 2.13 -0.16", "Ru 0.01 0.01 1.17", "Ru 1.58 -1.52 -0.16", "Ru -0.80 -1.89 -0.28", "Ru -2.04 0.25 -0.28"], "nearest_slab_atoms_ang": ["Pt 2.04 -0.46 -2.42", "Pt 0.62 2.00 -2.42", "Pt -0.81 -0.47 -2.43", "Pt -3.65 -0.49 -2.18", "Pt -2.25 -2.92 -2.18", "Pt -2.27 2.02 -2.21", "Pt 0.61 -2.97 -2.21", "Pt 3.42 1.97 -2.17", "Pt 3.37 -2.88 -2.12", "Pt -0.81 4.36 -2.12"]}}, "lone_adatom": {"binding_against_the_free_atom_eV": {"r²SCAN+rVV10": 4.82, "RPBE": 4.07, "PBEsol": 5.27}, "in_r²SCAN+rVV10": {"each_atom's_nearest_in_the_slab_ang": ["Pt 2.46, Pt 2.46, Pt 2.46"], "heights_over_the_clean_slab's_highest_atom_but_H_ang": [1.78], "largest_move_of_a_slab_atom_but_H_ang": 0.17, "bader_charge_e": 0.53, "atoms'_Hirshfeld_moments_muB": [2.7], "moment_of_the_cell_muB": 7.3, "work_function_eV": 5.05}}, "free_atom's_unpaired_electrons": {"r²SCAN+rVV10": 4.0, "RPBE": 4.0, "PBEsol": 4.0}, "bulk_metal_cohesive_energy_eV": {"r²SCAN+rVV10": 6.67, "RPBE": 5.98, "PBEsol": 7.77}, "clean_slab_in_r²SCAN+rVV10": {"work_function_eV": 5.83}, "other_runs": "Those of the lone adatom, the clean slab and the other references are in this pair's record of two atoms, and each smaller cluster's in its own.", "notes_on_the_results": {"doubts": ["Under the lone adatom, the slab's own moment changed by +5 μB in r²SCAN+rVV10.", "The program questioned the state or energy of the flat cluster in r²SCAN+rVV10 (unconfirmed_state), the heaped cluster in r²SCAN+rVV10 (unconfirmed_state) and the clean slab in r²SCAN+rVV10 (unconfirmed_nonmagnetic_state)."]}, "run_times": ["search for a cluster's structures on the learned potential PET-MAD-S v1.6.0 (70 atoms): 617 s on 8 vCPUs (AMD EPYC).", "search for a cluster's structures on the learned potential PET-OMat-S v1.0.0 (70 atoms): 347 s on 8 vCPUs (AMD EPYC).", "r²SCAN+rVV10 points of a first look at a cluster (first steps chosen on PET-MAD-S v1.6.0, corrected to them), in the DFT code, 13 runs (70 atoms): 270 to 836 s each on 8 vCPUs (AMD EPYC, Intel Xeon).", "r²SCAN+rVV10 points of a first look at a cluster (first steps chosen on PET-OMat-S v1.0.0, corrected to them), in the DFT code, 9 runs (70 atoms): 206 to 908 s each on 8 vCPUs (AMD EPYC, Intel Xeon).", "r²SCAN+rVV10 points that relax a cluster (first steps chosen on PET-MAD-S v1.6.0, corrected to them), in the DFT code (70 atoms): 343 s on 8 vCPUs (AMD EPYC).", "r²SCAN+rVV10 points that relax a cluster (first steps chosen on PET-OMat-S v1.0.0, corrected to them), in the DFT code, 2 runs (70 atoms): 845 to 1,111 s each on 8 vCPUs (Intel Xeon).", "r²SCAN+rVV10 points that relax a cluster, with the search for lower states (first steps chosen on PET-OMat-S v1.0.0, corrected to them), in the DFT code, 3 runs (70 atoms): 2,161 to 5,695 s each on 16 vCPUs (AMD EPYC).", "RPBE points that relax a cluster, with the search for lower states (first steps chosen on PET-OMat-S v1.0.0, corrected to them), in the DFT code, 2 runs (70 atoms): 612 to 1,103 s each on 16 vCPUs (AMD EPYC).", "PBEsol points that relax a cluster, with the search for lower states (first steps chosen on PET-OMat-S v1.0.0, corrected to them), in the DFT code, 2 runs (70 atoms): 1,043 to 1,984 s each on 16 vCPUs (AMD EPYC, Intel Xeon).", "r²SCAN+rVV10 single points of a cluster lifted off its slab, with the search for lower states, in the DFT code, 2 runs (6 atoms): 468 to 808 s each on 8 vCPUs (AMD EPYC)."]}